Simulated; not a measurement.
{"material": "amorphous Si₇₉Al₂₁ oxide", "family": "silicate, aluminate and oxynitride glasses", "design": {"Al": 21, "Mg": 0, "Sr": 0, "La": 0, "Y": 0, "Sc": 0, "Ta": 0, "Ti": 0, "nitrogen": 0}, "nominal_atomic_percent": {"Si": 27.29, "Al": 7.25, "O": 65.46}, "method": "One small cell of this glass, which a learned potential quenched from the melt. r²SCAN in the DFT code relaxed the atoms without spin, in a cell whose volume the potential had set, and HSE06 was run on the result. A gap lies between a cell's highest filled and lowest empty levels at Γ, so tail and defect states count. The formation energy is from the elements' crystals and O₂ and N₂ molecules, with no correction. The quench is many orders of magnitude faster than any real melt's, and the glass has no hydrogen or pores, so a deposited film may be denser or lighter. This composition may crystallise or unmix when it is really melted.", "check_against_measurements": "None of these values has been checked against measurements.", "atoms_in_the_cell": {"Al": 6, "O": 53, "Si": 22}, "shows_crystalline_order": false, "formation_energy_ev_per_atom": -2.946, "r2scan_gap_ev": 4.756, "hse06_gap_ev": 5.868, "relaxation": {"converged": true, "steps": 5, "energy_change_ev": -0.078, "largest_force_left_ev_per_angstrom": 0.028}, "structure_from_the_learned_potential": {"cubic_cell_side_angstrom": 10.588, "positions_angstrom": {"Al": [[4.652, 9.587, 3.479], [1.769, 4.208, 3.026], [2.257, 8.952, 9.028], [0.314, 6.396, 8.543], [1.297, 1.2, 9.374], [3.4, 8.296, 1.444]], "O": [[9.908, 8.484, 0.583], [5.053, 7.824, 1.279], [2.163, 7.164, 1.172], [6.843, 9.466, 0.169], [2.29, 0.876, 5.554], [4.974, 0.091, 4.731], [6.845, 2.656, 1.211], [4.996, 1.068, 0.163], [3.241, 6.635, 5.676], [3.557, 8.118, 3.439], [1.807, 3.372, 6.089], [2.537, 9.028, 6.142], [9.259, 6.668, 5.051], [9.92, 6.538, 2.479], [8.716, 9.175, 8.923], [1.15, 7.131, 4.232], [6.483, 10.254, 8.207], [3.049, 7.665, 8.257], [2.943, 5.399, 3.466], [5.149, 3.71, 10.128], [8.745, 4.31, 5.812], [8.561, 1.088, 7.251], [3.386, 3.671, 8.182], [8.527, 3.354, 3.235], [1.009, 2.641, 8.494], [6.319, 2.161, 3.843], [6.486, 9.349, 2.888], [0.067, 0.095, 9.899], [1.326, 5.283, 7.7], [9.09, 8.965, 2.989], [6.16, 1.682, 6.518], [3.172, 5.426, 10.152], [2.011, 10.539, 8.132], [7.67, 7.377, 1.502], [9.843, 2.036, 5.088], [6.886, 2.03, 9.139], [3.198, 9.424, 10.451], [4.174, 2.603, 5.176], [5.126, 5.62, 8.291], [2.044, 2.627, 3.601], [3.78, 10.182, 2.032], [5.104, 7.911, 6.755], [2.404, 1.273, 0.13], [7.083, 6.23, 6.597], [8.27, 10.445, 4.952], [9.425, 6.268, 7.674], [8.12, 0.807, 2.516], [0.069, 10.357, 6.244], [0.592, 8.286, 8.907], [1.485, 4.497, 1.394], [6.604, 7.665, 8.854], [0.468, 5.955, 10.18], [0.088, 4.597, 4.034]], "Si": [[1.807, 5.744, 0.44], [3.48, 7.809, 6.732], [10.4, 6.292, 3.993], [8.008, 10.063, 3.402], [9.348, 0.689, 5.897], [9.436, 3.523, 4.576], [6.488, 8.445, 1.372], [2.761, 6.815, 4.156], [1.681, 10.351, 6.498], [5.965, 2.363, 10.448], [2.577, 2.385, 5.084], [1.828, 3.773, 7.665], [3.612, 0.336, 0.545], [8.638, 5.872, 6.358], [5.974, 6.822, 7.62], [9.202, 7.813, 1.84], [4.195, 4.641, 9.197], [5.414, 1.596, 5.08], [10.074, 9.212, 9.756], [7.018, 1.144, 7.777], [7.133, 9.14, 9.17], [7.423, 2.281, 2.671]]}}, "structure_relaxed_by_dft": {"cubic_cell_side_angstrom": 10.588, "positions_angstrom": {"Al": [[4.645, 9.588, 3.485], [1.81, 4.19, 3.009], [2.237, 8.957, 9.04], [0.282, 6.371, 8.55], [1.295, 1.23, 9.375], [3.397, 8.295, 1.438]], "O": [[9.905, 8.477, 0.584], [5.049, 7.804, 1.288], [2.154, 7.167, 1.186], [6.818, 9.442, 0.152], [2.298, 0.904, 5.581], [4.981, 0.066, 4.755], [6.839, 2.654, 1.217], [5.007, 1.061, 0.184], [3.212, 6.625, 5.697], [3.574, 8.106, 3.452], [1.84, 3.421, 6.062], [2.535, 9.041, 6.132], [9.27, 6.666, 5.072], [9.909, 6.538, 2.48], [8.717, 9.202, 8.93], [1.159, 7.114, 4.206], [6.48, 10.249, 8.197], [3.037, 7.679, 8.258], [2.973, 5.385, 3.474], [5.135, 3.694, 10.125], [8.757, 4.31, 5.831], [8.564, 1.084, 7.258], [3.371, 3.695, 8.184], [8.513, 3.36, 3.247], [1.004, 2.639, 8.448], [6.336, 2.109, 3.844], [6.487, 9.356, 2.877], [0.097, 0.089, 9.919], [1.286, 5.288, 7.675], [9.083, 8.97, 2.974], [6.163, 1.675, 6.526], [3.171, 5.44, 10.153], [2.024, 10.542, 8.141], [7.665, 7.366, 1.499], [9.836, 2.046, 5.092], [6.889, 2.023, 9.145], [3.198, 9.421, 10.458], [4.188, 2.6, 5.163], [5.127, 5.627, 8.297], [2.063, 2.608, 3.588], [3.773, 10.18, 2.033], [5.093, 7.903, 6.748], [2.423, 1.304, 0.121], [7.058, 6.212, 6.561], [8.286, 10.447, 4.948], [9.368, 6.287, 7.705], [8.143, 0.818, 2.503], [0.073, 10.378, 6.27], [0.577, 8.283, 8.907], [1.501, 4.486, 1.389], [6.628, 7.655, 8.821], [0.475, 5.945, 10.179], [0.089, 4.597, 4.037]], "Si": [[1.81, 5.744, 0.444], [3.467, 7.818, 6.734], [10.396, 6.285, 3.993], [8.014, 10.077, 3.393], [9.355, 0.701, 5.9], [9.432, 3.536, 4.582], [6.476, 8.432, 1.368], [2.77, 6.796, 4.159], [1.694, 10.374, 6.51], [5.962, 2.361, 10.452], [2.591, 2.405, 5.08], [1.827, 3.792, 7.648], [3.603, 0.34, 0.543], [8.627, 5.871, 6.369], [5.97, 6.811, 7.604], [9.19, 7.808, 1.833], [4.188, 4.646, 9.2], [5.423, 1.584, 5.087], [10.083, 9.22, 9.756], [7.019, 1.141, 7.782], [7.132, 9.133, 9.161], [7.431, 2.281, 2.673]]}}, "run_times": ["a learned potential's quench at 7 K/ps in LAMMPS, 4 melts to a run, 4 runs (400 to 402 atoms): 3,834 to 3,898 s each on 4 vCPUs (AMD EPYC).", "a learned potential's quench of 6 small cells in LAMMPS (81 atoms): 291 s on 4 vCPUs (AMD EPYC).", "r²SCAN relaxation, 6 runs (81 atoms): 17 to 79 s each on 16 vCPUs (AMD EPYC, Intel Xeon).", "r²SCAN single point, 6 runs (81 atoms): 5 to 12 s each on 16 vCPUs (AMD EPYC).", "HSE06 single point, 6 runs (81 atoms): 13 to 28 s each on 16 vCPUs (AMD EPYC, Intel Xeon)."]}